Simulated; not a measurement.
{"material": "Cmcm InI(010) on Pa-3 MgTe₂(110)", "family": "junctions of semiconductors and insulators", "design": {"substrate": "MgTe2", "film": "InI", "fit": 1}, "method": "One abrupt interface between two stoichiometric slabs in vacuum, at 0 K, with the film strained to the substrate. Indices are on the axes of each space group's standard setting. Each crystal was relaxed beforehand in r²SCAN+rVV10 in VASP. The learned potential PET-MAD ranked its faces and endings, and with D3 chose the arrangement, and but for magnetic metals and some other magnets set the film's thinning and inner displacements and each slab's far face, which DFT holds as they are. r²SCAN+rVV10 in our DFT code (PAW, 480 eV, dipole correction) relaxed up to 6 Å on each side of the interface, and the same atoms of each slab alone, for up to three pairs of endings. The values are those of the pair with the highest work of separation less the cost of its two cuts, which is the potential's less what the bare slabs gain in DFT. Band edges are those of the unstrained bulk crystals in HSE06, plus any spin–orbit shift from r²SCAN in VASP, lined up by the atoms' potentials in each slab's middle, and followed to the interface along any field there.", "check_against_measurements": {"summary": "The valence offsets were compared with published measurements on 103 pairs, whatever face was measured, and the conduction offsets on 40, many of them derived from measured gaps. They were 0.91 and 0.93 eV off (root mean square). Half of the valence offsets were within 0.38 eV, but 19 missed by over 1 eV, and the worst by 3.9 eV. Sorted afterwards, those with a face that is said to be made neutral by a partly filled plane, or with a warning of a field, did no better than predicting no change, and those with a gap of over 6 eV were about 1.2 eV off. The work and the dipole are unchecked. About a fifth of the library was added after this comparison: most of its magnets, ordered alloys and semimetals, every crystal of over 24 atoms, and those with Pr, Nd or a noble gas.", "properties": {"valence offset": {"bar": "missed, with a mean error in a change of 0.92 eV, against a bar of 0.35 and 1.76 for predicting no change", "least_change_taken_as_resolved": "0.95 eV"}, "conduction offset": {"bar": "missed, with a mean error in a change of 0.70 eV, against a bar of 0.35 and 1.42 for predicting no change", "least_change_taken_as_resolved": "0.95 eV"}}}, "known_limit": "Our DFT code often warns that a k-mesh, which is shifted off Γ, lacks the crystal's symmetry. For 107 bulk crystals with that warning, the HSE06 gaps were within 0.1 eV of VASP's. Its effect on the slabs is untested.", "warnings": ["Nothing tests how far the two crystals would react in time, or whether this interface could be grown. Other faces, endings or oxygen contents can give very different values."], "caution": "Some of these results are doubtful; see the notes after them.", "substrate": {"formula": "MgTe2", "space_group": "Pa-3", "lattice_lengths_A": [7.043, 7.043, 7.043], "face": "(110)", "cells_in_the_ending": 1, "outer_planes_before_relaxing": "Te, Mg₂Te₂ at 1.1 Å, Te₂ at 2.4 Å (the cut goes through a plane of Te₂, and leaves it partly filled, with Te)", "on_the_relaxed_bare_face": "each element's outermost atom lies at a depth of 0.0 Å for Te and 1.5 Å for Mg", "hse06_gap_eV": 1.74, "r2scan_rvv10_gap_without_spin_orbit_coupling_eV": 1.33, "spin_orbit_coupling_included": true, "bare_ionisation_energy_eV": 5.43, "bare_electron_affinity_eV": 3.69}, "film": {"formula": "InI", "space_group": "Cmcm", "lattice_lengths_A": [4.852, 12.628, 4.711], "face": "(010)", "cells_in_the_ending": 1, "outer_planes_before_relaxing": "In, I at 0.6 Å", "on_the_relaxed_bare_face": "each element's outermost atom lies at a depth of 0.0 Å for In and 0.5 Å for I", "note": "The lattice lengths are the unstrained crystal's, and the bare levels the strained film's.", "hse06_gap_eV": 1.42, "r2scan_rvv10_gap_without_spin_orbit_coupling_eV": 1.26, "spin_orbit_coupling_included": true, "bare_ionisation_energy_eV": 4.68, "bare_electron_affinity_eV": 3.26}, "fit": "6 cells of InI(010) on 2 of MgTe₂(110), with [100] along [1-10], in 140.3 Å² and 204 atoms; the film is strained by +2.6% and −0.3% in the plane and −0.7% along its normal", "values": {"valence_offset_eV": 0.15, "conduction_offset_eV": -0.18, "work_of_separation_J_per_m2": 0.38, "shortest_distance_across_A": 2.72, "interface_dipole_eV": -0.61, "alignment": "between types I and II, as the two valence edges are nearly level"}, "standard_errors": {}, "definitions": {"valence_offset_eV": "The film's valence edge less the substrate's.", "conduction_offset_eV": "The film's conduction edge less the substrate's.", "work_of_separation_J_per_m2": "The energy to part the interface into two relaxed slabs, with the film still strained.", "shortest_distance_across_A": "The shortest distance between an atom of the substrate and one of the film.", "interface_dipole_eV": "How far joining raises the film's levels against the substrate's, from where a common vacuum level puts them."}, "search": ["the learned potential PET-MAD, with D3's dispersion, relaxed 32 placings, and has a work of separation of 0.39 J/m² for this one", "MgTe₂ ends, before relaxing and in one cell of its face, in Te, Mg₂Te₂ at 1.1 Å, Te₂ at 2.4 Å (the cut goes through a plane of Te₂, and leaves it partly filled, with Te)", "InI ends, before relaxing and in one cell of its face, in In, I at 0.6 Å"], "other_endings": [], "bonding": "shortest distance across 2.72 Å (In–Te, the film's atom first); contacts within 1.17 times their covalent radii and 0.7 Å of both atoms' shortest: In–Te 1.4 per nm² at 2.72–3.23 Å, I–Mg 0.7 per nm² at 2.88 Å", "structure": {"cell_A": [[0.0, 9.96, 0.0], [-14.086, 0.0, 0.0], [0.0, 0.0, 60.48]], "symbols": "Te Mg Mg Te Te Te Te Mg Mg Te Te Te Te Mg Mg Te Te Te Te Mg Mg Te Te Te Te Mg Mg Te Te Te Te Mg Mg Te Te Te Te Mg Mg Te Te Te Te Mg Mg Te Te Te Te Mg Mg Te Te Te Te Mg Mg Te Te Te Te Mg Mg Te Te Te Te Mg Mg Te Te Te Te Mg Mg Te Te Te Te Mg Mg Te Te Te Te Mg Mg Te Te Te Te Mg Mg Te Te Te Te Mg Mg Te Te Te Te Mg Mg Te Te Te In I I In In I I In In I I In In I I In In I I In In I I In In I I In In I I In In I I In In I I In In I I In In I I In In I I In In I I In In I I In In I I In In I I In In I I In In I I In In I I In In I I In In I I In In I I In In I I In", "substrate_atoms": 108, "positions_from_the_learned_potential_A": [[-2.36, 4.92, 6.76], [-7.15, 0.11, 8.39], [-7.06, 5.01, 8.31], [-4.45, 1.09, 7.91], [-2.68, 8.89, 7.83], [-4.19, 5.05, 8.86], [-0.87, 2.6, 9.4], [-3.47, 7.52, 10.33], [-3.66, 2.48, 10.38], [-0.81, 6.39, 10.59], [-6.17, 8.56, 10.51], [-6.27, 2.49, 11.65], [-2.75, 0.02, 11.79], [-7.04, 4.98, 12.94], [-7.04, 0.0, 12.94], [-4.32, 6.11, 12.94], [-2.72, 3.85, 12.94], [-4.32, 0.0, 14.07], [-0.8, 7.47, 14.3], [-3.52, 2.49, 15.43], [-3.52, 7.47, 15.43], [-0.8, 1.36, 15.43], [-6.25, 3.62, 15.43], [-6.25, 7.47, 16.56], [-2.72, 4.98, 16.79], [-7.04, 0.0, 17.92], [-7.04, 4.98, 17.92], [-4.32, 1.13, 17.92], [-2.72, 8.83, 17.92], [-4.32, 4.98, 19.05], [-0.8, 2.49, 19.28], [-3.52, 7.47, 20.41], [-3.52, 2.49, 20.41], [-0.8, 6.34, 20.41], [-6.25, 8.6, 20.41], [-6.25, 2.49, 21.54], [-2.72, 0.0, 21.77], [-7.04, 4.98, 22.9], [-7.04, 0.0, 22.9], [-4.32, 6.11, 22.9], [-2.72, 3.85, 22.9], [-4.3, 9.95, 24.06], [-0.79, 7.49, 24.17], [-3.46, 2.54, 25.53], [-3.45, 7.26, 25.41], [-0.83, 1.34, 25.41], [-6.21, 3.6, 25.29], [-6.25, 7.5, 26.62], [-2.91, 4.87, 27.12], [-7.07, 0.23, 27.71], [-7.38, 5.03, 27.43], [-4.28, 0.9, 27.91], [-2.61, 8.69, 27.69], [-6.76, 2.9, 29.07], [-9.41, 4.92, 6.76], [-0.1, 0.11, 8.39], [-0.02, 5.01, 8.31], [-11.49, 1.09, 7.91], [-9.72, 8.89, 7.83], [-11.23, 5.05, 8.86], [-7.92, 2.6, 9.4], [-10.51, 7.52, 10.33], [-10.71, 2.48, 10.38], [-7.85, 6.39, 10.59], [-13.21, 8.56, 10.51], [-13.31, 2.49, 11.65], [-9.79, 0.02, 11.79], [0.0, 4.98, 12.94], [0.0, 0.0, 12.94], [-11.36, 6.11, 12.94], [-9.77, 3.85, 12.94], [-11.36, 0.0, 14.07], [-7.84, 7.47, 14.3], [-10.56, 2.49, 15.43], [-10.56, 7.47, 15.43], [-7.84, 1.36, 15.43], [-13.29, 3.62, 15.43], [-13.29, 7.47, 16.56], [-9.77, 4.98, 16.79], [0.0, 0.0, 17.92], [0.0, 4.98, 17.92], [-11.36, 1.13, 17.92], [-9.77, 8.83, 17.92], [-11.36, 4.98, 19.05], [-7.84, 2.49, 19.28], [-10.56, 7.47, 20.41], [-10.56, 2.49, 20.41], [-7.84, 6.34, 20.41], [-13.29, 8.6, 20.41], [-13.29, 2.49, 21.54], [-9.77, 0.0, 21.77], [0.0, 4.98, 22.9], [0.0, 0.0, 22.9], [-11.36, 6.11, 22.9], [-9.77, 3.85, 22.9], [-11.36, 0.0, 24.03], [-7.83, 7.46, 24.31], [-10.59, 2.46, 25.43], [-10.52, 7.54, 25.4], [-7.89, 1.41, 25.3], [-13.26, 3.53, 25.23], [-13.26, 7.51, 26.44], [-10.08, 5.02, 26.77], [-14.05, 9.94, 27.76], [-0.19, 5.06, 27.33], [-11.37, 1.17, 27.95], [-9.68, 8.93, 27.95], [-11.91, 5.13, 28.91], [-4.79, 7.95, 53.72], [-7.13, 5.46, 53.19], [-4.8, 2.96, 50.53], [-7.15, 5.44, 49.99], [-4.8, 5.46, 47.46], [-7.15, 7.95, 46.91], [-4.8, 5.46, 44.28], [-7.15, 2.97, 43.72], [-4.8, 7.95, 41.19], [-7.15, 5.46, 40.64], [-4.8, 2.97, 38.0], [-7.15, 5.46, 37.45], [-4.65, 5.61, 34.91], [-7.21, 7.95, 34.37], [-5.1, 5.44, 31.78], [-7.45, 3.05, 31.71], [-4.79, 2.97, 53.72], [-7.13, 0.48, 53.19], [-4.8, 7.94, 50.53], [-7.15, 0.46, 49.99], [-4.8, 0.48, 47.46], [-7.15, 2.97, 46.91], [-4.8, 0.48, 44.28], [-7.15, 7.95, 43.72], [-4.8, 2.97, 41.19], [-7.15, 0.48, 40.64], [-4.8, 7.95, 38.0], [-7.15, 0.48, 37.45], [-4.67, 0.4, 34.92], [-7.05, 3.0, 34.51], [-4.99, 0.5, 31.84], [-7.08, 8.05, 31.15], [-9.48, 7.95, 53.72], [-11.83, 5.46, 53.19], [-9.49, 2.96, 50.53], [-11.85, 5.44, 49.99], [-9.49, 5.46, 47.46], [-11.84, 7.95, 46.91], [-9.5, 5.46, 44.28], [-11.84, 2.97, 43.72], [-9.49, 7.95, 41.19], [-11.84, 5.46, 40.64], [-9.5, 2.97, 38.0], [-11.84, 5.46, 37.45], [-9.6, 5.65, 35.03], [-11.76, 8.0, 34.27], [-9.35, 5.22, 31.83], [-12.03, 2.69, 31.01], [-9.48, 2.97, 53.72], [-11.83, 0.48, 53.19], [-9.49, 7.94, 50.53], [-11.85, 0.46, 49.99], [-9.49, 0.48, 47.46], [-11.84, 2.97, 46.91], [-9.5, 0.48, 44.28], [-11.84, 7.95, 43.72], [-9.49, 2.97, 41.19], [-11.84, 0.48, 40.64], [-9.5, 7.95, 38.0], [-11.84, 0.48, 37.45], [-9.58, 0.37, 35.01], [-11.88, 2.95, 34.44], [-9.29, 0.75, 31.81], [-11.65, 7.94, 30.64], [-0.09, 7.95, 53.72], [-2.44, 5.46, 53.19], [-0.1, 2.96, 50.53], [-2.46, 5.44, 49.99], [-0.1, 5.46, 47.46], [-2.45, 7.95, 46.91], [-0.1, 5.46, 44.28], [-2.45, 2.97, 43.72], [-0.1, 7.95, 41.19], [-2.45, 5.46, 40.64], [-0.1, 2.97, 38.0], [-2.45, 5.46, 37.45], [-0.15, 5.38, 34.64], [-2.43, 8.01, 34.35], [-0.22, 5.54, 31.39], [-3.1, 3.2, 30.01], [-0.09, 2.97, 53.72], [-2.44, 0.48, 53.19], [-0.1, 7.94, 50.53], [-2.46, 0.46, 49.99], [-0.1, 0.48, 47.46], [-2.45, 2.97, 46.91], [-0.1, 0.48, 44.28], [-2.45, 7.95, 43.72], [-0.1, 2.97, 41.19], [-2.45, 0.48, 40.64], [-0.1, 7.95, 38.0], [-2.45, 0.48, 37.45], [-0.16, 0.71, 35.03], [-2.42, 2.94, 34.21], [-0.42, 0.38, 30.56], [-2.72, 7.88, 30.9]], "relaxed_positions_A": [[-2.36, 4.92, 6.76], [-7.15, 0.11, 8.39], [-7.06, 5.01, 8.31], [-4.45, 1.09, 7.91], [-2.68, 8.89, 7.83], [-4.19, 5.05, 8.86], [-0.87, 2.6, 9.4], [-3.47, 7.52, 10.33], [-3.66, 2.48, 10.38], [-0.81, 6.39, 10.59], [-6.17, 8.56, 10.51], [-6.27, 2.49, 11.65], [-2.75, 0.02, 11.79], [-7.04, 4.98, 12.94], [-7.04, 0.0, 12.94], [-4.32, 6.11, 12.94], [-2.72, 3.85, 12.94], [-4.32, 0.0, 14.07], [-0.8, 7.47, 14.3], [-3.52, 2.49, 15.43], [-3.52, 7.47, 15.43], [-0.8, 1.36, 15.43], [-6.25, 3.62, 15.43], [-6.25, 7.47, 16.56], [-2.72, 4.98, 16.79], [-7.04, 0.0, 17.92], [-7.04, 4.98, 17.92], [-4.32, 1.13, 17.92], [-2.72, 8.83, 17.92], [-4.32, 4.98, 19.05], [-0.8, 2.49, 19.28], [-3.52, 7.47, 20.41], [-3.52, 2.49, 20.41], [-0.8, 6.34, 20.41], [-6.25, 8.6, 20.41], [-6.25, 2.49, 21.54], [-2.72, 0.0, 21.77], [-7.04, 4.98, 22.9], [-7.04, 0.0, 22.9], [-4.32, 6.11, 22.9], [-2.72, 3.85, 22.9], [-4.29, 9.95, 24.06], [-0.79, 7.49, 24.18], [-3.47, 2.54, 25.53], [-3.45, 7.26, 25.42], [-0.82, 1.34, 25.43], [-6.23, 3.61, 25.31], [-6.25, 7.48, 26.62], [-2.91, 4.86, 27.16], [-7.07, 0.2, 27.72], [-7.38, 5.02, 27.47], [-4.28, 0.91, 27.9], [-2.61, 8.68, 27.71], [-6.8, 2.89, 29.11], [-9.41, 4.92, 6.76], [-0.1, 0.11, 8.39], [-0.02, 5.01, 8.31], [-11.49, 1.09, 7.91], [-9.72, 8.89, 7.83], [-11.23, 5.05, 8.86], [-7.92, 2.6, 9.4], [-10.51, 7.52, 10.33], [-10.71, 2.48, 10.38], [-7.85, 6.39, 10.59], [-13.21, 8.56, 10.51], [-13.31, 2.49, 11.65], [-9.79, 0.02, 11.79], [0.0, 4.98, 12.94], [0.0, 0.0, 12.94], [-11.36, 6.11, 12.94], [-9.77, 3.85, 12.94], [-11.36, 0.0, 14.07], [-7.84, 7.47, 14.3], [-10.56, 2.49, 15.43], [-10.56, 7.47, 15.43], [-7.84, 1.36, 15.43], [-13.29, 3.62, 15.43], [-13.29, 7.47, 16.56], [-9.77, 4.98, 16.79], [0.0, 0.0, 17.92], [0.0, 4.98, 17.92], [-11.36, 1.13, 17.92], [-9.77, 8.83, 17.92], [-11.36, 4.98, 19.05], [-7.84, 2.49, 19.28], [-10.56, 7.47, 20.41], [-10.56, 2.49, 20.41], [-7.84, 6.34, 20.41], [-13.29, 8.6, 20.41], [-13.29, 2.49, 21.54], [-9.77, 0.0, 21.77], [0.0, 4.98, 22.9], [0.0, 0.0, 22.9], [-11.36, 6.11, 22.9], [-9.77, 3.85, 22.9], [-11.35, 0.01, 24.03], [-7.83, 7.46, 24.33], [-10.59, 2.47, 25.42], [-10.52, 7.55, 25.41], [-7.88, 1.4, 25.32], [-13.26, 3.54, 25.25], [-13.28, 7.51, 26.44], [-10.08, 5.03, 26.78], [-14.05, 9.95, 27.78], [-0.19, 5.07, 27.37], [-11.36, 1.18, 27.97], [-9.69, 8.92, 27.98], [-11.88, 5.12, 28.92], [-4.79, 7.94, 53.74], [-7.13, 5.46, 53.21], [-4.79, 2.96, 50.55], [-7.15, 5.44, 50.01], [-4.8, 5.45, 47.49], [-7.14, 7.94, 46.93], [-4.8, 5.45, 44.3], [-7.14, 2.96, 43.74], [-4.8, 7.94, 41.21], [-7.14, 5.45, 40.66], [-4.8, 2.96, 38.03], [-7.14, 5.45, 37.47], [-4.64, 5.61, 34.93], [-7.2, 7.96, 34.37], [-5.12, 5.42, 31.81], [-7.42, 3.12, 31.75], [-4.79, 2.96, 53.74], [-7.13, 0.48, 53.21], [-4.79, 7.94, 50.55], [-7.15, 0.46, 50.01], [-4.8, 0.47, 47.49], [-7.14, 2.96, 46.93], [-4.8, 0.47, 44.3], [-7.14, 7.94, 43.74], [-4.8, 2.96, 41.21], [-7.14, 0.47, 40.66], [-4.8, 7.94, 38.03], [-7.14, 0.47, 37.47], [-4.65, 0.42, 34.94], [-7.07, 2.98, 34.53], [-4.96, 0.51, 31.87], [-7.09, 8.09, 31.18], [-9.48, 7.94, 53.74], [-11.83, 5.46, 53.21], [-9.49, 2.96, 50.55], [-11.84, 5.44, 50.01], [-9.49, 5.45, 47.49], [-11.84, 7.94, 46.93], [-9.49, 5.45, 44.3], [-11.84, 2.96, 43.74], [-9.49, 7.94, 41.21], [-11.84, 5.45, 40.66], [-9.49, 2.96, 38.03], [-11.84, 5.45, 37.47], [-9.6, 5.67, 35.04], [-11.76, 7.99, 34.24], [-9.36, 5.27, 31.84], [-12.01, 2.66, 31.02], [-9.48, 2.96, 53.74], [-11.83, 0.48, 53.21], [-9.49, 7.94, 50.55], [-11.84, 0.46, 50.01], [-9.49, 0.47, 47.49], [-11.84, 2.96, 46.93], [-9.49, 0.47, 44.3], [-11.84, 7.94, 43.74], [-9.49, 2.96, 41.21], [-11.84, 0.47, 40.66], [-9.49, 7.94, 38.03], [-11.84, 0.47, 37.47], [-9.6, 0.37, 35.01], [-11.86, 2.96, 34.47], [-9.27, 0.75, 31.82], [-11.68, 7.91, 30.65], [-0.09, 7.94, 53.74], [-2.44, 5.46, 53.21], [-0.1, 2.96, 50.55], [-2.45, 5.44, 50.01], [-0.1, 5.45, 47.49], [-2.45, 7.94, 46.93], [-0.1, 5.45, 44.3], [-2.45, 2.96, 43.74], [-0.1, 7.94, 41.21], [-2.45, 5.45, 40.66], [-0.1, 2.96, 38.03], [-2.45, 5.45, 37.47], [-0.14, 5.41, 34.63], [-2.42, 8.0, 34.36], [-0.21, 5.54, 31.38], [-3.14, 3.16, 30.0], [-0.09, 2.96, 53.74], [-2.44, 0.48, 53.21], [-0.1, 7.94, 50.55], [-2.45, 0.46, 50.01], [-0.1, 0.47, 47.49], [-2.45, 2.96, 46.93], [-0.1, 0.47, 44.3], [-2.45, 7.94, 43.74], [-0.1, 2.96, 41.21], [-2.45, 0.47, 40.66], [-0.1, 7.94, 38.03], [-2.45, 0.47, 37.47], [-0.17, 0.76, 35.02], [-2.41, 2.94, 34.22], [-0.43, 0.37, 30.6], [-2.72, 7.89, 30.93]], "largest_force_eV_per_A": 0.06}, "notes_on_the_results": {"warnings": ["MgTe₂'s bare levels, and so the dipole, are those of its partly filled plane, and may be far from a real surface's. So may the line-up, where the crystals hardly bond.", "The joined cell has rearranged, moving an atom of Te in MgTe₂ by 3.2 Å and an atom of In in InI by 1.4 Å, and another search could end elsewhere."]}, "run_times": ["structure search with the learned potential PET-MAD and D3 (204 atoms): 395 s on 16 vCPUs (AMD EPYC).", "r²SCAN+rVV10 potentials and edges of a bulk crystal in our DFT code, 2 runs (4 to 12 atoms): 4 to 6 s each on 16 vCPUs (AMD EPYC).", "HSE06 band edges of a bulk crystal in our DFT code, 2 runs (4 to 12 atoms): 8 to 18 s each on 16 vCPUs (AMD EPYC).", "r²SCAN+rVV10 relaxation of a slab in our DFT code, 3 runs (96 to 204 atoms): 78 to 596 s each on 16 vCPUs (AMD EPYC, Intel Xeon).", "r²SCAN+rVV10 single point of a slab in our DFT code, 3 runs (96 to 204 atoms): 106 to 386 s each on 16 vCPUs (AMD EPYC, Intel Xeon)."]}